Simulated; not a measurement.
{"property": "segregation of a dopant, solute or vacancy to a planar fault", "host": "TiN", "host_structure": "rock-salt", "fault": "coherent twin boundary through the cations on (1 1 1)", "guest": "Cu on a site of Ti", "series": ["Guests on sites of Ti at the coherent twin boundary through the cations on (1 1 1) in rock-salt TiN"], "definition": "A segregation energy is that of the cell with the guest at a site, less that with it at the reference, 7.4 Å from the fault's middle. A negative one means that the fault binds the guest. The crystal is mirrored across the boundary.", "method": "r²SCAN, with plane waves and PAW, in a fixed periodic cell of 252 sites, in which the faults lie 17 Å apart and the guest 9.0 Å from its images. The learned potential PET-MAD, which knows no charge, relaxed 12 starts, with the guest or its neighbours pushed off each site. r²SCAN relaxed every atom, from each ideal site, keeping each start's symmetry. The plane waves faded out smoothly about a cutoff of 510 eV, with Gaussian smearing of 0.2 eV, and energies are taken to zero width. It was relaxed on 3×3×1 k-points, and its energy is on 8×8×2. The DFT code's search for lower electronic states ran on each final structure, on the coarser mesh, and included magnetic ones. PBEsol and RPBE repeated the main sites as single points on r²SCAN's structures, at 480 and 480 eV. The structures were scaled by 0.993 for PBEsol and 1.010 for RPBE, which brings the pure host to that functional's own volume. There is no spin–orbit coupling, and no vibration or temperature. Neighbours are listed out to 2.58 Å, or to 1.22 times the nearest one's distance if that is more. The guest was also pushed 0.3 Å and relaxed again, at the twin's own site along the normal and both ways in the plane, and at the farthest site along the normal.", "known_errors": "These segregation energies haven't been checked against measurements. Wider or longer cells, or denser k-meshes, moved the energies of ten substitutional solutes in nonmagnetic elemental metals by 0.005 eV (5%) on average, and at most by 0.02. Larger cells weren't tried in compounds. A search with three times the starts and no symmetry changed one of 13 cases drawn at random, none of them an interstitial, by over 0.01 eV. That was Ni in TiN, by 0.06, which can leave its site in several directions. A metal's expansion is an estimate, corrected by the finer mesh's stress and a guessed stiffness, and can differ by 0.05 Å from its relaxed structure's.", "doubts": ["Some of these results are doubtful; see the notes after them."], "segregation_energy_on_the_site_nearest_the_fault's_middle_eV": {"r2SCAN": 0.253, "PBEsol": 0.213, "RPBE": 0.163}, "agreement": "The methods agree on the sign. They span 0.09, or 43% of their mean size.", "lowest_site_near_the_fault": {"height_ang": -2.48, "segregation_energy_eV": {"r2SCAN": 0.05, "PBEsol": 0.025, "RPBE": 0.034}}, "sites": [{"height_ang": 0.0, "segregation_energy_eV": {"r2SCAN": 0.253, "PBEsol": 0.213, "RPBE": 0.163}, "r2SCAN": {"without_the_guest": {"neighbours_ang": "6 N at 2.159", "bader_charge_e": 1.68}, "neighbours_ang": "3 N at 2.111, 3 N at 2.376", "move_off_the_site_ang": 0.22, "bader_charge_e": 0.67, "segregation_on_the_coarser_mesh_eV": 0.152}}, {"height_ang": -2.48, "segregation_energy_eV": {"r2SCAN": 0.05, "PBEsol": 0.025, "RPBE": 0.034}, "r2SCAN": {"without_the_guest": {"neighbours_ang": "3 N at 2.096, 3 N at 2.116", "bader_charge_e": 1.88}, "neighbours_ang": "3 N at 2.138, 3 N at 2.217", "move_off_the_site_ang": 0.03, "bader_charge_e": 0.79, "segregation_on_the_coarser_mesh_eV": -0.024}}, {"height_ang": -4.94, "segregation_energy_eV": {"r2SCAN": -0.026}, "r2SCAN": {"without_the_guest": {"neighbours_ang": "3 N at 2.113, 3 N at 2.126", "bader_charge_e": 1.82}, "neighbours_ang": "3 N at 2.083, 3 N at 2.302", "move_off_the_site_ang": 0.22, "bader_charge_e": 0.76, "segregation_on_the_coarser_mesh_eV": -0.066}}, {"height_ang": -7.37, "role": "the reference", "stands_at_eV": 0.0, "r2SCAN": {"without_the_guest": {"neighbours_ang": "3 N at 2.111, 3 N at 2.120", "bader_charge_e": 1.83}, "neighbours_ang": "3 N at 2.104, 3 N at 2.267", "move_off_the_site_ang": 0.16, "bader_charge_e": 0.77}}], "change_in_the_fault's_energy_for_each_percent_of_those_sites_mJ_per_m2": {"about": "It's an estimate for dilute guests spread at random, with no segregation. One part sums the energies on the 3 atomic planes of Ti nearest the fault, and is uncertain by about 1.6, from the reference alone. The other is from the fault's own stress, as each per cent changes the lattice by +0.006%, taken as alike along all axes.", "r2SCAN": 7.7, "its_parts": {"from_the_sites": 7.3, "from_the_lattice": 0.4}}, "relaxation_volume_at_the_reference_from_the_cell's_pressure_r2SCAN_ang3": 0.4, "clean_fault_r2SCAN": {"energy_mJ_per_m2": 437, "expansion_along_the_normal_ang": 0.09, "volume_for_each_site_ang3": 9.53}, "perfect_crystal_r2SCAN": {"space_group": "Fm-3m (225)", "unstrained_cell_to_which_the_indices_refer": {"a_ang": 4.232, "b_ang": 4.232, "c_ang": 4.232, "alpha": 90.0, "beta": 90.0, "gamma": 90.0}, "bulk_modulus_at_fixed_shape_and_sites_GPa": 296}, "structures_r2SCAN": {"about": "The atoms are those nearest the guest, in Å from it, with z along the fault's normal.", "cell_ang": [[8.978, 0.0, 0.0], [-4.489, 7.775, 0.0], [0.0, 0.0, 34.388]], "at_a_height_of_0.0_ang": ["Cu 0.000 0.000 0.000", "N -1.561 -0.901 1.099", "N 0.000 1.802 1.099", "N 1.561 -0.901 1.099", "N -1.554 -0.897 -1.557", "N 0.000 1.795 -1.557", "N 1.554 -0.897 -1.557", "Ti 1.486 0.858 2.242", "Ti 0.000 -1.716 2.242", "Ti -1.486 0.858 2.242", "Ti 1.475 2.612 -0.231", "Ti -1.524 -2.583 -0.231", "Ti 2.999 -0.028 -0.231", "Ti 1.524 -2.583 -0.231", "Ti -2.999 -0.028 -0.231", "Ti -1.475 2.612 -0.231", "Ti 1.471 0.849 -2.670", "Ti 0.000 -1.699 -2.670", "Ti -1.471 0.849 -2.670", "N 0.000 0.000 3.471", "N 2.983 1.722 1.062", "N 0.000 -3.445 1.062", "N -2.983 1.722 1.062", "N 2.984 1.723 -1.512", "N 0.000 -3.445 -1.512", "N -2.984 1.723 -1.512"], "at_the_reference": ["Cu 0.000 0.000 0.000", "N -1.552 -0.896 -1.101", "N 0.000 1.792 -1.101", "N 1.552 -0.896 -1.101", "N 1.534 0.885 1.416", "N 0.000 -1.771 1.416", "N -1.534 0.885 1.416", "Ti 1.491 0.861 -2.270", "Ti 0.000 -1.722 -2.270", "Ti -1.491 0.861 -2.270", "Ti 1.483 2.567 0.171", "Ti -1.482 -2.568 0.171", "Ti 2.965 0.001 0.171", "Ti 1.482 -2.568 0.171", "Ti -2.965 0.001 0.171", "Ti -1.483 2.567 0.171", "Ti -1.473 -0.850 2.562", "Ti 0.000 1.701 2.562", "Ti 1.473 -0.850 2.562", "N 0.000 0.000 -3.497", "N 2.991 1.727 -1.060", "N 0.000 -3.454 -1.060", "N -2.991 1.727 -1.060", "N 2.993 -1.728 1.376", "N 0.000 3.456 1.376", "N -2.993 -1.728 1.376", "N 0.000 0.000 3.829"]}, "notes_on_the_results": {"doubts": ["The two farthest sites differ by 0.026 eV, or 10% of the largest energy near the fault, so the reference is that uncertain."]}, "run_times": ["r²SCAN relaxation of the perfect crystal, in the DFT code (2 atoms): 21 s on 8 vCPUs (AMD EPYC).", "a search of a boundary's structures on the learned potential PET-MAD (28 atoms): 35 s on 16 vCPUs (Intel Xeon).", "r²SCAN relaxation of a fault, with single points of it and of the perfect crystal, in the DFT code (28 atoms): 541 s on 16 vCPUs (AMD EPYC).", "a search of a guest's sites and forms on the learned potential PET-MAD (252 atoms): 78 s on 16 vCPUs (Intel Xeon).", "r²SCAN runs of the wide cell without a guest, in the DFT code, 2 runs (252 atoms): 258 to 843 s each on 16 vCPUs (AMD EPYC, Intel Xeon).", "r²SCAN relaxation and single point of a guest at one site, in the DFT code, 8 runs (252 atoms): 1,151 to 6,155 s each on 32 vCPUs (AMD EPYC, Intel Xeon).", "PBEsol search for the perfect crystal's volume, in the DFT code (2 atoms): 8 s on 8 vCPUs (AMD EPYC).", "PBEsol single points on r²SCAN's structures, in the DFT code, 3 runs (252 atoms): 1,859 to 3,523 s each on 16 vCPUs (AMD EPYC 9755, Intel Xeon 6975P-C).", "RPBE search for the perfect crystal's volume, in the DFT code (2 atoms): 6 s on 8 vCPUs (AMD EPYC).", "RPBE single points on r²SCAN's structures, in the DFT code, 3 runs (252 atoms): 2,205 to 2,809 s each on 16 vCPUs (AMD EPYC 9755, Intel Xeon Platinum 8488C)."]}